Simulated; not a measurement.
{"series": "Adsorption of the monoaminosilanes on fluorinated monoclinic HfO₂(-111), with 18.3 F per nm²", "what_changes": "the amino group", "about": "These values are gathered from the members' own records, and the series may have further members that aren't given here. A pair of members is compared in the methods that have both. The methods disagree on it if two put it in opposite orders, each by more than any stated margin, and it's otherwise too close to tell if one is within that margin. Signs are counted likewise. A percentage is null where the mean size is within the margin. Agreement between methods doesn't show that they're right.", "quantities": [{"quantity": "adsorption energy, in eV", "methods_and_checks": ["Plane-wave PAW DFT, with one adsorbate in a periodic slab's cell. A learned potential proposed the poses, r²SCAN+rVV10 relaxed the best, and the other functionals took its lowest structure, which they relaxed again on metals and left as it was elsewhere, so another form may be lower in them. Each value is for the lowest structure found in which the adsorbate stays whole, counted from the clean slab and the free adsorbate, and is negative for binding. A member that reacted in every start, or in effect in its lowest structure, is missing. Reactions weren't searched for and no barrier was calculated, so a member with no remark on a lower product may be only metastable too. Members can also differ in their cell, as each one's coverage shows, and unlike surfaces in their slab's thickness and in how fully they're ended."], "members": [{"member": "SiH3(NMe2)", "note": "0.8 per nm²; N bonded to the surface's Hf at 2.42 Å, with 5 Hf–F bonds of the slab opened; counted from a metastable form of the clean slab; its class is unchecked against measurements", "r²SCAN+rVV10": -0.87, "rev-vdW-DF2": -0.61, "RPBE-D3": -0.35, "HSE06-D3": -0.92, "ωB97M-V": -1.02}, {"member": "SiH3(NEt2)", "note": "0.8 per nm²; H bonded to the surface's Hf at 2.11 Å, with 1 Hf–F bond of the slab opened; counted from a metastable form of the clean slab; its class is unchecked against measurements", "r²SCAN+rVV10": -0.86, "rev-vdW-DF2": -0.71, "RPBE-D3": -0.67, "HSE06-D3": -0.99, "ωB97M-V": -0.85}, {"member": "SiH3(NiPr2)", "note": "0.8 per nm²; H bonded to the surface's Hf at 2.15 Å, with 1 Hf–F bond of the slab opened; counted from a metastable form of the clean slab; its class is unchecked against measurements", "r²SCAN+rVV10": -0.91, "rev-vdW-DF2": -0.75, "RPBE-D3": -0.71, "HSE06-D3": -1.05, "ωB97M-V": -0.9}, {"member": "SiH3(NSi2H6)", "note": "0.8 per nm²; H bonded to the surface's Hf at 2.14 Å, with 1 Hf–F bond of the slab opened; counted from a metastable form of the clean slab; its class is unchecked against measurements", "r²SCAN+rVV10": -0.68, "rev-vdW-DF2": -0.56, "RPBE-D3": -0.54, "HSE06-D3": -0.89, "ωB97M-V": -0.7}], "agreement": {"margin": 0.05, "all methods": {"on_each_member's_sign": {"agree": 4, "disagree": 0}, "on_each_pair's_order": {"agree": 2, "disagree": 3, "too_close_to_tell": 1}}, "rev-vdW-DF2 against r²SCAN+rVV10": {"on_each_member's_sign": {"agree": 4, "disagree": 0}, "on_each_pair's_order": {"agree": 2, "disagree": 0, "too_close_to_tell": 4}, "mean_difference": 0.173, "mean_absolute_difference_as_percent_of_the_mean_size": 20.8, "mean_absolute_difference_in_changes_between_members_as_percent_of_their_mean_size": 61.4}, "RPBE-D3 against r²SCAN+rVV10": {"on_each_member's_sign": {"agree": 4, "disagree": 0}, "on_each_pair's_order": {"agree": 2, "disagree": 1, "too_close_to_tell": 3}, "mean_difference": 0.263, "mean_absolute_difference_as_percent_of_the_mean_size": 31.6, "mean_absolute_difference_in_changes_between_members_as_percent_of_their_mean_size": 164.3}, "HSE06-D3 against r²SCAN+rVV10": {"on_each_member's_sign": {"agree": 4, "disagree": 0}, "on_each_pair's_order": {"agree": 2, "disagree": 0, "too_close_to_tell": 4}, "mean_difference": -0.133, "mean_absolute_difference_as_percent_of_the_mean_size": 16.0, "mean_absolute_difference_in_changes_between_members_as_percent_of_their_mean_size": 70.0}, "ωB97M-V against r²SCAN+rVV10": {"on_each_member's_sign": {"agree": 4, "disagree": 0}, "on_each_pair's_order": {"agree": 3, "disagree": 0, "too_close_to_tell": 3}, "mean_difference": -0.0375, "mean_absolute_difference_as_percent_of_the_mean_size": 5.7, "mean_absolute_difference_in_changes_between_members_as_percent_of_their_mean_size": 72.9}}}]}